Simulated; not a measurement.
{"formula": "Y3Ru2Si3", "space_group": "Cmcm", "property": "orbital make-up of the electronic states", "method": {"name": "r²SCAN, with Löwdin's projections of the states", "program": "our DFT code", "known_error": "In our tests on 61 crystals, our DFT code and VASP agreed within 0.05 eV on a centre and 1 point on a share nine times in ten, but another choice of orbitals often changes a share by 10 to 60% of itself, and typically moves a centre by 0.1 eV, or by 0.3 for an early metal's d and 0.7 for a metal's p."}, "notes": ["Our DFT code projects the states on free atoms' orbitals, made orthogonal by Löwdin's method, and our own script averages over energy, so counts and shares are approximate.", "A shell's centre is the mean energy of the middle 80% of its filled states, over all its element's atoms, and its marks are the means around their 10% and 90% points. Its count includes its share of the bonds, so a formally empty shell has one too.", "Energies are from the Fermi level, and states are counted down to −12 eV, or −17 for Y 4d and Si 3p. A shell may have gaps between its marks, so its centre is a mean and needn't be a level. Weight in a distant band can pull a mark far out, and the centre too.", "Densities of states are of both spins, and are converged to about 5%, except beside narrow peaks and in dips. Those at the Fermi level are averaged over about 0.1 eV, so beside a steep edge they take in its tail.", "The rest of the states lies in shells that aren't named, such as most elements' outer s, or in no orbital, as between the atoms. Most metals' empty p shells aren't projected on, so their neighbours' counts and shares take in part of that weight.", "The d shell of Y is wide enough to take in part of the neighbours' states, so its weight in the filled states and at the Fermi level can be too high."], "structure": {"cell": {"a": 4.171, "b": 10.724, "c": 13.792}, "sites": [["Y", "4c", 0, 0.1412, 0.25], ["Y", "8f", 0, 0.422, 0.1136], ["Ru", "8f", 0, 0.2865, 0.5805], ["Si", "4c", 0, 0.8278, 0.25], ["Si", "8f", 0, 0.121, 0.0389]], "relaxed_in": "r²SCAN", "starting_structure": "a guess, made by putting other elements into a known structure and scaling its cell"}, "values": {"filled_shells": {"Y 4d": {"electrons_per_atom": 2.1, "centre_eV": -2.25, "lower_mark_eV": -6.7, "upper_mark_eV": -0.4}, "Ru 4d": {"electrons_per_atom": 7.5, "centre_eV": -2.41, "lower_mark_eV": -4.6, "upper_mark_eV": -0.8}, "Si 3p": {"electrons_per_atom": 2.9, "centre_eV": -2.9, "lower_mark_eV": -4.8, "upper_mark_eV": -0.8}}, "states_at_the_fermi_level_per_eV_per_atom": 0.38, "mean_states_per_eV_per_atom_in_ranges_from_the_fermi_level": {"−1.5 to 0 eV": 0.79, "−0.3 to 0 eV": 0.46, "0 to 0.3 eV": 0.31, "0 to 1.5 eV": 0.56}, "shares_at_the_fermi_level_percent": {"Y 4d": 42, "Ru 4d": 29, "Si 3p": 18, "the rest": 11}, "states_at_the_fermi_level_per_eV_per_atom_of_its_element": {"Y 4d": 0.42, "Ru 4d": 0.44, "Si 3p": 0.18}}, "ground_state": {"method": "r²SCAN", "program": "our DFT code", "energy_above_hull_meV_per_atom": 0, "magnetic_order": "none"}, "notes_on_the_results": {"notes": ["Within 1.5 eV of the Fermi level the density of states, per eV and atom and averaged over about 0.1 eV, is highest (1.17) at −1.35 eV. Within 1.5 eV of the Fermi level it is lowest (0.29) at +0.20 eV."]}, "run_times": {"this_property": ["Our DFT code, r²SCAN single point with density of states (16 atoms, 243 k-points, 1,445-point k-mesh for the density of states): 52 s on 16 vCPUs (AMD EPYC)."]}}